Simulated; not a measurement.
{"property": "nucleation of a metal on a surface: a small cluster, flat against heaped", "metal": "Ir", "atoms": 6, "substrate": "hydroxylated α-Al₂O₃(0001), with 15.3 bridging OH per nm²", "series": ["Ir clusters on hydroxylated α-Al₂O₃(0001), with 15.3 bridging OH per nm², by the number of atoms", "Clusters of 6 atoms on hydroxylated α-Al₂O₃(0001), with 15.3 bridging OH per nm², by the metal", "Clusters of 6 Ir atoms, by the substrate"], "slab": "The slab was cut from the bulk crystal, with 4 Al–O₃–Al layers, of which the lowest is held. Each outer Al was replaced by three H. Its back is bare and relaxed. Its cell has 154 atoms.", "method": "Plane-wave PAW DFT, with a dipole correction, a 2×2 k-mesh and 0.03 eV of Gaussian smearing, from which the energies are extrapolated to none. r²SCAN+rVV10 (cutoff 570 eV) chose the structures. PBEsol (510 eV) and rev-vdW-DF2 (510 eV) relaxed those again wherever they give a value, with no wider search. All are on r²SCAN+rVV10's lattice. HSE06+D3(BJ) (510 eV) gives single points on r²SCAN+rVV10's structures. In the DFT code each final energy had a search for lower electronic states with collinear spins, which doesn't try every magnetic order. There is no spin–orbit, zero-point or thermal term, and no vibrations were calculated. The free atom is in each method's lowest state, which needn't be the real atom's.", "search": "The learned potentials PET-MAD-S v1.6.0 and PET-OMat-S v1.0.0 (with D3) and a third one relaxed 590 random, grown and altered starts, and any that split or came within 4.3 Å of its periodic image was dropped. r²SCAN+rVV10 at 450 eV on a 1×1 k-mesh shifted off Γ began to relax 20 of their low structures, and went on with 4, of which 1 had the full settings. A potential also chose some of the relaxations' steps, but every structure here ends on DFT's own forces (at most 0.06 eV/Å, or 0.08 in the other relaxed methods).", "definitions": "A cluster is heaped if an atom sits on top of others, or stands over 1.2 Å above one and clearly further from the slab, so an upright one counts. Any other is called flat, and can be tilted, puckered or even three-dimensional. Either may be a saddle. One under which a bond of the slab has parted counts apart, as reacted. Reactions, alloying and defects weren't searched for. But for their difference, the energies are of the lower of flat and heaped, and a positive binding is a gain.", "known_errors": "This method missed our own marks against measurements. In r²SCAN+rVV10, dimers' binding on metals had a median error of 47% (0.09 eV; always guessing the measured median gives 34%), too strong in 6 of 14, with the right sign in 10 of 11 changes over 0.1 eV. Lone atoms' binding, nearly all on metals, had a median error of 26% (0.53 eV; always guessing the measured median gives 15%), too strong in 21 of 26, with the right sign in 48 of 62 changes over 0.1 eV. Whether the flat cluster of six is the lower gave the observed wetting in 50 of 59 pairs, and wrongly said 'wets' in 9 and 'does not wet' in 0, while guessing that metals alone are wetted gets 50. No nitride, silica or passivated face was among these. A search of twice the effort from another seed, on 25 random pairs of this sort, ended over 0.1 eV lower for 8 of 129 structures and as much higher for 1 (by at most 1.2 eV, or 11% of that one's binding against free atoms). It found 6 forms that the first hadn't, and missed 3. With a denser mesh (and a metal one layer thicker) or a wider sheet, the binding per atom of 12 clusters of four against free atoms moved by at most 0.09 eV (2%). Heaped less flat moved by at most 0.11 eV (10% of its mean size), but for one case whose new search missed the lowest heap, by 2.0 eV.", "doubts": ["Some of these results are doubtful; see the notes after them."], "energies_eV": {"binding per atom, against lone adatoms": {"r²SCAN+rVV10": 3.07, "PBEsol": 3.48, "rev-vdW-DF2": 3.2, "HSE06+D3(BJ)": 2.59}, "binding of the last atom, against a lone adatom": {"r²SCAN+rVV10": 4.51, "PBEsol": 5.14, "rev-vdW-DF2": 4.86}, "energy per atom over the bulk metal": {"r²SCAN+rVV10": 3.1, "PBEsol": 3.15, "rev-vdW-DF2": 2.93}, "binding per atom, against free atoms": {"r²SCAN+rVV10": 4.47, "PBEsol": 5.22, "rev-vdW-DF2": 4.78, "HSE06+D3(BJ)": 3.95}, "binding against two clusters, of 4 and 2 atoms": {"r²SCAN+rVV10": 4.55, "PBEsol": 5.25, "rev-vdW-DF2": 4.8, "HSE06+D3(BJ)": 3.79}, "binding against two clusters, of 3 and 3 atoms": {"r²SCAN+rVV10": 5.12, "PBEsol": 6.24, "rev-vdW-DF2": 5.82}}, "agreement_on_the_sign": {"binding per atom, against lone adatoms": "all 4 methods agree"}, "forms_not_found": {"flat": "Of the flat structures that r²SCAN+rVV10 followed, 10 became heaped."}, "structures_in_r²SCAN+rVV10": {"surface_cell_ang": [[12.58, 0.0], [-6.29, 10.89]], "heaped": {"shape": "three-dimensional", "raised_atoms": 3, "distances_between_neighbours_ang": [2.3, 2.33, 2.33, 2.33, 2.34, 2.36, 2.37, 3.28, 3.28, 3.31], "each_atom's_nearest_in_the_slab_ang": ["H 4.36", "H 4.11", "O 2.18, H 2.43", "H 4.11", "O 2.24", "O 2.19, H 2.39"], "heights_over_the_clean_slab's_highest_atom_but_H_ang": [4.45, 4.45, 2.13, 4.48, 2.15, 2.15], "largest_move_of_a_slab_atom_but_H_ang": 0.11, "bader_charge_e": -0.16, "atoms'_Hirshfeld_moments_muB": [-0.2, 1.0, 0.4, -1.1, 0.1, -0.2], "moment_of_the_cell_muB": 0.0, "highest_filled_and_lowest_empty_level_on_the_mesh_from_the_vacuum_eV": [-4.3, -3.73], "binding_within_the_cluster_lifted_off_and_frozen_eV": 23.04, "binding_of_that_frozen_cluster_to_the_slab_eV": 3.81, "distance_to_its_periodic_image_ang": 8.5, "atoms_from_its_middle_ang": ["Ir -0.54 -0.09 1.15", "Ir -0.18 2.21 1.15", "Ir -0.09 2.23 -1.17", "Ir 0.62 -2.12 1.18", "Ir -0.50 -0.10 -1.15", "Ir 0.70 -2.14 -1.15"], "nearest_slab_atoms_ang": ["O 0.21 2.46 -3.32", "O 1.07 -2.20 -3.30", "O -0.63 -0.16 -3.39", "H -1.30 -2.44 -2.45", "H -2.15 2.16 -2.45", "H 1.84 -1.59 -3.36", "H -1.28 4.13 -2.46", "H 0.96 3.09 -3.38", "H -1.48 0.32 -3.52", "H -2.98 -0.33 -2.61", "H 2.14 0.54 -2.44", "O -1.50 -2.65 -3.38", "O -2.36 1.95 -3.39", "H 0.57 -5.08 -2.44", "H 3.15 -4.06 -2.44"]}}, "states_in_HSE06+D3(BJ)": {"heaped": {"moment_of_the_cell_muB": 0.0, "highest_filled_and_lowest_empty_level_on_the_mesh_from_the_vacuum_eV": [-4.6, -3.26]}, "clean slab": {"band_edges_from_the_vacuum_on_a_3x3_mesh_through_Gamma_eV": [-6.32, -0.63]}}, "lone_adatom": {"binding_against_the_free_atom_eV": {"r²SCAN+rVV10": 1.4, "PBEsol": 1.75, "rev-vdW-DF2": 1.58, "HSE06+D3(BJ)": 1.36}, "in_r²SCAN+rVV10": {"each_atom's_nearest_in_the_slab_ang": ["O 2.01"], "heights_over_the_clean_slab's_highest_atom_but_H_ang": [2.01], "largest_move_of_a_slab_atom_but_H_ang": 0.11, "bader_charge_e": -0.13, "atoms'_Hirshfeld_moments_muB": [1.0], "moment_of_the_cell_muB": 1.0, "highest_filled_and_lowest_empty_level_on_the_mesh_from_the_vacuum_eV": [-4.52, -3.16]}}, "free_atom's_unpaired_electrons": {"r²SCAN+rVV10": 3.0, "PBEsol": 3.0, "rev-vdW-DF2": 3.0, "HSE06+D3(BJ)": 3.0}, "bulk_metal_cohesive_energy_eV": {"r²SCAN+rVV10": 7.58, "PBEsol": 8.38, "rev-vdW-DF2": 7.71}, "clean_slab_in_r²SCAN+rVV10": {"band_edges_from_the_vacuum_on_a_3x3_mesh_through_Gamma_eV": [-5.57, -0.57]}, "other_runs": "Those of the lone adatom, the clean slab and the other references are in this pair's record of two atoms, and each smaller cluster's in its own.", "notes_on_the_results": {"doubts": ["The lone adatom is only metastable. A separate search found one that stretches or opens a bond of the surface, and is more strongly bound by 1.29 eV in PBEsol (43% of its binding), 1.54 eV in r²SCAN+rVV10 (52% of its binding) and 1.18 eV in rev-vdW-DF2 (43% of its binding)."]}, "run_times": ["relaxations with a learned potential, and not DFT, 4 runs (160 atoms): 2 to 28 s each on one shared H100.", "search for a cluster's structures on the learned potential PET-MAD-S v1.6.0 (160 atoms): 1,737 s on 8 vCPUs (AMD EPYC).", "search for a cluster's structures on the learned potential PET-OMat-S v1.0.0 (160 atoms): 1,640 s on 8 vCPUs (AMD EPYC).", "r²SCAN+rVV10 points of a first look at a cluster (first steps chosen on PET-MAD-S v1.6.0, corrected to them), in the DFT code, 8 runs (160 atoms): 217 to 500 s each on 8 vCPUs (AMD EPYC, Intel Xeon).", "r²SCAN+rVV10 points of a first look at a cluster (first steps chosen on PET-OMat-S v1.0.0, corrected to them), in the DFT code, 8 runs (160 atoms): 215 to 562 s each on 8 vCPUs (AMD EPYC, Intel Xeon).", "r²SCAN+rVV10 points of a first look at a cluster, in the DFT code, 4 runs (160 atoms): 144 to 548 s each on 8 vCPUs (AMD EPYC, Intel Xeon).", "r²SCAN+rVV10 points that relax a cluster (first steps chosen on PET-MAD-S v1.6.0, corrected to them), in the DFT code, 2 runs (160 atoms): 184 to 268 s each on 8 vCPUs (AMD EPYC).", "r²SCAN+rVV10 points that relax a cluster, in the DFT code, 2 runs (160 atoms): 190 to 227 s each on 8 vCPUs (AMD EPYC, Intel Xeon).", "r²SCAN+rVV10 points that relax a cluster, with the search for lower states (first steps chosen on PET-MAD-S v1.6.0, corrected to them), in the DFT code (160 atoms): 1,959 s on 16 vCPUs (AMD EPYC).", "PBEsol points that relax a cluster, with the search for lower states (first steps chosen on PET-MAD-S v1.6.0, corrected to them), in the DFT code (160 atoms): 1,699 s on 16 vCPUs (Intel Xeon).", "rev-vdW-DF2 points that relax a cluster, with the search for lower states (first steps chosen on PET-MAD-S v1.6.0, corrected to them), in the DFT code (160 atoms): 909 s on 16 vCPUs (AMD EPYC).", "HSE06+D3(BJ) single point of a cluster on its slab, with the search for lower states, in the DFT code (160 atoms): 2,993 s on 32 vCPUs (Intel Xeon).", "r²SCAN+rVV10 single points of a cluster lifted off its slab, with the search for lower states, in the DFT code (6 atoms): 1,230 s on 8 vCPUs (Intel Xeon)."]}